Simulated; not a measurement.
{"series": "Paramagnetic pairs with Ga on a site of Al in θ-Al₂O₃, at the charge -1", "what_changes": "its partner (a small v is a vacancy)", "about": "These values are gathered from the members' own records, and the series may have further members that aren't given here. A pair of members is compared in the methods that have both. The methods disagree on it if two put it in opposite orders, each by more than any stated margin, and it's otherwise too close to tell if one is within that margin. Signs are counted likewise. A percentage is null where the mean size is within the margin. Agreement between methods doesn't show that they're right.", "quantities": [{"quantity": "the principal hyperfine coupling of ²⁷Al, for the shell and along the axis where it's largest in HSE06, in MHz", "methods_and_checks": ["These are calculated by DFT in VASP, in HSE06, a dielectric-dependent PBE0, r²SCAN and PBEsol, all at HSE06's static structure, with no spin–orbit coupling. Even in the hybrids, a small isotropic part can be off by tens of per cent or more for that reason, as each record's tests on radicals show. Each cell has one k-point. For the same spin density a coupling goes as 1/S. Against measured couplings, HSE06's median error in size was 7% for nuclei other than transition-metal guests' own, which passed our check, and 39% for those, which missed it: d³ and d⁵ ions were too small, and the d⁷ and d⁸ ions of Co, Ni and Cu too large."], "members": [{"member": "Ga_Al, S = 1/2", "note": "on site 1 of Al's 2 kinds (4 O at a mean 1.77 Å in the crystal) and site 1 of Al's 2 kinds (4 O at a mean 1.77 Å in the crystal); never the lowest charge", "HSE06": 99.9, "DD-PBE0": 96.2, "r²SCAN": 100.0, "PBEsol": 103.0}, {"member": "v_O, S = 1/2", "note": "on site 1 of Al's 2 kinds (4 O at a mean 1.77 Å in the crystal) and site 3 of O's 3 kinds (3 Al at a mean 1.79 Å in the crystal)", "HSE06": 699.0, "DD-PBE0": 704.0, "r²SCAN": 699.0, "PBEsol": 657.0}], "agreement": {"margin": 1.0, "all methods": {"on_each_member's_sign": {"agree": 2, "disagree": 0}, "on_each_pair's_order": {"agree": 1, "disagree": 0}}, "DD-PBE0 against HSE06": {"on_each_member's_sign": {"agree": 2, "disagree": 0}, "on_each_pair's_order": {"agree": 1, "disagree": 0}, "mean_difference": 0.65, "mean_absolute_difference_as_percent_of_the_mean_size": 1.1, "mean_absolute_difference_in_changes_between_members_as_percent_of_their_mean_size": 1.5}, "r²SCAN against HSE06": {"on_each_member's_sign": {"agree": 2, "disagree": 0}, "on_each_pair's_order": {"agree": 1, "disagree": 0}, "mean_difference": 0.05, "mean_absolute_difference_as_percent_of_the_mean_size": 0.0, "mean_absolute_difference_in_changes_between_members_as_percent_of_their_mean_size": 0.0}, "PBEsol against HSE06": {"on_each_member's_sign": {"agree": 2, "disagree": 0}, "on_each_pair's_order": {"agree": 1, "disagree": 0}, "mean_difference": -19.5, "mean_absolute_difference_as_percent_of_the_mean_size": 5.6, "mean_absolute_difference_in_changes_between_members_as_percent_of_their_mean_size": 7.5}}}, {"quantity": "the principal hyperfine coupling of ¹⁷O, for the shell and along the axis where it's largest in HSE06, in MHz", "methods_and_checks": ["These are calculated by DFT in VASP, in HSE06, a dielectric-dependent PBE0, r²SCAN and PBEsol, all at HSE06's static structure, with no spin–orbit coupling. Even in the hybrids, a small isotropic part can be off by tens of per cent or more for that reason, as each record's tests on radicals show. Each cell has one k-point. For the same spin density a coupling goes as 1/S. Against measured couplings, HSE06's median error in size was 7% for nuclei other than transition-metal guests' own, which passed our check, and 39% for those, which missed it: d³ and d⁵ ions were too small, and the d⁷ and d⁸ ions of Co, Ni and Cu too large."], "members": [{"member": "Ga_Al, S = 1/2", "note": "on site 1 of Al's 2 kinds (4 O at a mean 1.77 Å in the crystal) and site 1 of Al's 2 kinds (4 O at a mean 1.77 Å in the crystal); never the lowest charge", "HSE06": -281.0, "DD-PBE0": -288.0, "r²SCAN": -276.0, "PBEsol": -240.0}, {"member": "v_O, S = 1/2", "note": "on site 1 of Al's 2 kinds (4 O at a mean 1.77 Å in the crystal) and site 3 of O's 3 kinds (3 Al at a mean 1.79 Å in the crystal)", "HSE06": -79.6, "DD-PBE0": -80.2, "r²SCAN": -81.1, "PBEsol": -70.5}], "agreement": {"margin": 1.0, "all methods": {"on_each_member's_sign": {"agree": 2, "disagree": 0}, "on_each_pair's_order": {"agree": 1, "disagree": 0}}, "DD-PBE0 against HSE06": {"on_each_member's_sign": {"agree": 2, "disagree": 0}, "on_each_pair's_order": {"agree": 1, "disagree": 0}, "mean_difference": -3.8, "mean_absolute_difference_as_percent_of_the_mean_size": 2.1, "mean_absolute_difference_in_changes_between_members_as_percent_of_their_mean_size": 3.2}, "r²SCAN against HSE06": {"on_each_member's_sign": {"agree": 2, "disagree": 0}, "on_each_pair's_order": {"agree": 1, "disagree": 0}, "mean_difference": 1.75, "mean_absolute_difference_as_percent_of_the_mean_size": 1.8, "mean_absolute_difference_in_changes_between_members_as_percent_of_their_mean_size": 3.2}, "PBEsol against HSE06": {"on_each_member's_sign": {"agree": 2, "disagree": 0}, "on_each_pair's_order": {"agree": 1, "disagree": 0}, "mean_difference": 25.0, "mean_absolute_difference_as_percent_of_the_mean_size": 13.9, "mean_absolute_difference_in_changes_between_members_as_percent_of_their_mean_size": 15.8}}}]}